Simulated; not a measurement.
{"material": "Pbcn MgTe₂O₅(110) on I-4 ZnIn₂Te₄(100)", "family": "junctions of semiconductors and insulators", "design": {"substrate": "ZnIn2Te4", "film": "MgTe2O5", "fit": 1}, "method": "One abrupt interface between two stoichiometric slabs in vacuum, at 0 K, with the film strained to the substrate. Indices are on the axes of each space group's standard setting. Each crystal was relaxed beforehand in r²SCAN+rVV10 in VASP. The learned potential PET-MAD ranked its faces and endings, and with D3 chose the arrangement, and but for magnetic metals and some other magnets set the film's thinning and inner displacements and each slab's far face, which DFT holds as they are. r²SCAN+rVV10 in our DFT code (PAW, 480 eV, dipole correction) relaxed up to 6 Å on each side of the interface, and the same atoms of each slab alone, for up to three pairs of endings. The values are those of the pair with the highest work of separation less the cost of its two cuts, which is the potential's less what the bare slabs gain in DFT. Band edges are those of the unstrained bulk crystals in HSE06, plus any spin–orbit shift from r²SCAN in VASP, lined up by the atoms' potentials in each slab's middle, and followed to the interface along any field there.", "check_against_measurements": {"summary": "The valence offsets were compared with published measurements on 103 pairs, whatever face was measured, and the conduction offsets on 40, many of them derived from measured gaps. They were 0.91 and 0.93 eV off (root mean square). Half of the valence offsets were within 0.38 eV, but 19 missed by over 1 eV, and the worst by 3.9 eV. Sorted afterwards, those with a face that is said to be made neutral by a partly filled plane, or with a warning of a field, did no better than predicting no change, and those with a gap of over 6 eV were about 1.2 eV off. The work and the dipole are unchecked. About a fifth of the library was added after this comparison: most of its magnets, ordered alloys and semimetals, every crystal of over 24 atoms, and those with Pr, Nd or a noble gas.", "properties": {"valence offset": {"bar": "missed, with a mean error in a change of 0.92 eV, against a bar of 0.35 and 1.76 for predicting no change", "least_change_taken_as_resolved": "0.95 eV"}, "conduction offset": {"bar": "missed, with a mean error in a change of 0.70 eV, against a bar of 0.35 and 1.42 for predicting no change", "least_change_taken_as_resolved": "0.95 eV"}}}, "known_limit": "Our DFT code often warns that a k-mesh, which is shifted off Γ, lacks the crystal's symmetry. For 107 bulk crystals with that warning, the HSE06 gaps were within 0.1 eV of VASP's. Its effect on the slabs is untested.", "warnings": ["Only those faces of MgTe₂O₅ that have small cells were tried, so it may have one of lower energy.", "Nothing tests how far the two crystals would react in time, or whether this interface could be grown. Other faces, endings or oxygen contents can give very different values."], "caution": "Some of these results are doubtful; see the notes after them.", "substrate": {"formula": "ZnIn2Te4", "space_group": "I-4", "lattice_lengths_A": [6.153, 6.153, 12.383], "face": "(100)", "cells_in_the_ending": 1, "outer_planes_before_relaxing": "Te₂, ZnIn₂ at 1.8 Å (the cut goes through a plane of Te₃, and leaves it partly filled, with Te₂)", "on_the_relaxed_bare_face": "each element's outermost atom lies at a depth of 0.0 Å for Te, 1.5 Å for In and 2.2 Å for Zn", "hse06_gap_eV": 1.45, "r2scan_rvv10_gap_without_spin_orbit_coupling_eV": 1.36, "spin_orbit_coupling_included": true, "bare_ionisation_energy_eV": 5.77, "bare_electron_affinity_eV": 4.32}, "film": {"formula": "MgTe2O5", "space_group": "Pbcn", "lattice_lengths_A": [7.217, 10.587, 5.939], "face": "(110)", "cells_in_the_ending": 1, "outer_planes_before_relaxing": "Mg₂O₂, O₂ at 0.4 Å, Te₂O₂ at 1.2 Å, O₄ at 2.4 Å (the cut goes through a plane of Mg₂O₄, and leaves it partly filled, with Mg₂O₂)", "on_the_relaxed_bare_face": "each element's outermost atom lies at a depth of 0.0 Å for O, 0.6 Å for Mg and 0.9 Å for Te", "note": "The lattice lengths are the unstrained crystal's, and the bare levels the strained film's.", "hse06_gap_eV": 3.27, "r2scan_rvv10_gap_without_spin_orbit_coupling_eV": 2.68, "spin_orbit_coupling_included": true, "bare_ionisation_energy_eV": 6.53, "bare_electron_affinity_eV": 3.26}, "fit": "1 cell of MgTe₂O₅(110) on 1 of ZnIn₂Te₄(100), with [001] along [010], in 76.2 Å² and 184 atoms; the film is strained by +3.6% and −3.4% in the plane and −0.5% along its normal", "values": {"valence_offset_eV": -1.36, "conduction_offset_eV": 0.46, "work_of_separation_J_per_m2": 0.36, "shortest_distance_across_A": 2.04, "interface_dipole_eV": -0.6, "alignment": "straddling (type I), with the lower conduction edge in ZnIn₂Te₄ and the higher valence edge in ZnIn₂Te₄"}, "standard_errors": {}, "definitions": {"valence_offset_eV": "The film's valence edge less the substrate's.", "conduction_offset_eV": "The film's conduction edge less the substrate's.", "work_of_separation_J_per_m2": "The energy to part the interface into two relaxed slabs, with the film still strained.", "shortest_distance_across_A": "The shortest distance between an atom of the substrate and one of the film.", "interface_dipole_eV": "How far joining raises the film's levels against the substrate's, from where a common vacuum level puts them."}, "search": ["the learned potential PET-MAD, with D3's dispersion, relaxed 32 placings, and has a work of separation of 0.34 J/m² for this one", "ZnIn₂Te₄ ends, before relaxing and in one cell of its face, in Te₂, ZnIn₂ at 1.8 Å (the cut goes through a plane of Te₃, and leaves it partly filled, with Te₂)", "MgTe₂O₅ ends, before relaxing and in one cell of its face, in Mg₂O₂, O₂ at 0.4 Å, Te₂O₂ at 1.2 Å, O₄ at 2.4 Å (the cut goes through a plane of Mg₂O₄, and leaves it partly filled, with Mg₂O₂)"], "other_endings": [], "bonding": "shortest distance across 2.04 Å (O–Zn, the film's atom first); contacts within 1.17 times their covalent radii and 0.7 Å of both atoms' shortest: O–Zn 1.3 per nm² at 2.04 Å, O–In 2.6 per nm² at 2.30–2.42 Å, Mg–Te 1.3 per nm² at 3.01 Å, Te–Te 1.3 per nm² at 3.15 Å", "structure": {"cell_A": [[6.153, 0.0, 0.0], [0.0, 12.383, 0.0], [0.0, 0.0, 64.0]], "symbols": "Te Te Zn In In Te Te Te Te Zn In In Te Te Te Te Zn In In Te Te Te Te Zn In In Te Te Te Te Zn In In Te Te Te Te Zn In In Te Te Te Te Zn In In Te Te Te Te Zn In In Te Te O O Mg Mg O O Te Te O O O O O O Te Te Te Te O O O O O O Te Te O O Mg Mg O O O O Mg Mg O O Te Te O O O O O O Te Te Te Te O O O O O O Te Te O O Mg Mg O O O O Mg Mg O O Te Te O O O O O O Te Te Te Te O O O O O O Te Te O O Mg Mg O O O O Mg Mg O O Te Te O O O O O O Te Te Te Te O O O O O O Te Te O O Mg Mg O O", "substrate_atoms": 56, "positions_from_the_learned_potential_A": [[4.68, 10.9, 7.39], [1.63, 7.57, 7.46], [2.68, 6.66, 9.55], [3.5, 11.87, 9.6], [0.04, 9.18, 8.96], [1.45, 4.57, 10.54], [4.84, 1.67, 10.67], [4.49, 7.92, 10.9], [1.48, 10.67, 11.0], [0.0, 0.03, 12.33], [6.14, 6.19, 12.33], [3.06, 3.11, 12.33], [4.52, 10.75, 13.63], [1.77, 7.83, 13.77], [1.31, 1.64, 13.95], [4.71, 4.55, 14.09], [3.08, 6.19, 15.4], [3.08, 12.38, 15.4], [6.15, 9.29, 15.4], [1.45, 4.55, 16.71], [4.84, 1.64, 16.85], [4.39, 7.83, 17.03], [1.63, 10.75, 17.17], [6.15, 12.38, 18.48], [6.15, 6.19, 18.48], [3.08, 3.1, 18.48], [4.52, 10.75, 19.79], [1.77, 7.83, 19.92], [1.31, 1.64, 20.11], [4.71, 4.55, 20.24], [3.08, 6.19, 21.55], [3.08, 12.38, 21.55], [6.15, 9.29, 21.55], [1.45, 4.55, 22.86], [4.84, 1.64, 23.0], [4.39, 7.83, 23.18], [1.63, 10.75, 23.32], [6.15, 12.38, 24.63], [6.15, 6.19, 24.63], [3.08, 3.1, 24.63], [4.52, 10.75, 25.94], [1.77, 7.83, 26.08], [1.31, 1.64, 26.26], [4.71, 4.55, 26.4], [3.09, 6.23, 27.76], [3.07, 12.35, 27.75], [6.14, 9.27, 27.66], [1.32, 4.7, 29.0], [4.98, 1.58, 29.04], [4.41, 7.93, 29.38], [1.59, 10.63, 29.46], [0.05, 12.38, 30.75], [6.1, 6.26, 30.95], [3.08, 3.08, 30.51], [2.05, 1.05, 31.98], [3.98, 5.03, 32.21], [3.3, 3.82, 56.61], [3.05, 10.01, 56.61], [3.15, 11.84, 55.99], [3.21, 5.64, 55.99], [2.41, 7.26, 56.6], [3.94, 1.07, 56.6], [4.44, 2.62, 55.76], [1.92, 8.81, 55.75], [1.39, 12.21, 55.23], [4.98, 6.01, 55.22], [3.89, 11.43, 54.19], [2.46, 5.25, 54.19], [2.94, 8.68, 54.06], [3.43, 2.5, 54.07], [4.67, 9.79, 53.77], [1.69, 3.6, 53.77], [4.88, 6.09, 53.39], [1.48, 12.29, 53.39], [0.16, 7.42, 53.22], [0.04, 1.23, 53.23], [5.91, 4.56, 53.0], [0.46, 10.75, 53.0], [1.97, 3.65, 51.92], [4.39, 9.85, 51.92], [4.73, 0.93, 51.89], [1.63, 7.12, 51.89], [1.35, 8.75, 51.05], [5.01, 2.56, 51.05], [0.11, 4.14, 50.96], [0.1, 10.33, 50.96], [5.86, 12.32, 50.74], [0.51, 6.13, 50.74], [3.59, 7.49, 50.5], [2.79, 1.3, 50.49], [3.18, 3.29, 50.27], [3.18, 9.49, 50.27], [1.9, 11.03, 50.11], [4.47, 4.83, 50.11], [4.71, 6.52, 49.36], [1.66, 0.33, 49.36], [1.35, 3.74, 49.34], [5.01, 9.93, 49.34], [3.62, 2.87, 48.21], [2.75, 9.06, 48.21], [3.09, 12.38, 47.99], [3.27, 6.19, 48.0], [4.59, 1.32, 47.8], [1.78, 7.51, 47.8], [4.85, 10.04, 47.5], [1.51, 3.84, 47.5], [0.19, 11.36, 47.3], [0.02, 5.17, 47.31], [5.82, 8.49, 47.09], [0.55, 2.29, 47.09], [1.94, 7.62, 45.96], [4.43, 1.43, 45.96], [4.73, 4.84, 45.94], [1.63, 11.03, 45.94], [1.39, 0.33, 45.19], [4.97, 6.53, 45.19], [0.11, 8.07, 45.03], [0.1, 1.88, 45.03], [5.86, 3.87, 44.81], [0.51, 10.06, 44.81], [3.59, 11.42, 44.57], [2.79, 5.23, 44.56], [3.18, 7.22, 44.34], [3.18, 1.03, 44.34], [1.9, 2.57, 44.18], [4.47, 8.76, 44.18], [4.71, 10.45, 43.43], [1.66, 4.26, 43.43], [1.35, 7.67, 43.41], [5.01, 1.48, 43.41], [3.62, 6.8, 42.28], [2.75, 0.61, 42.28], [3.09, 3.93, 42.06], [3.27, 10.12, 42.07], [4.59, 5.25, 41.87], [1.78, 11.44, 41.87], [4.85, 1.58, 41.57], [1.51, 7.77, 41.57], [0.19, 2.91, 41.37], [0.02, 9.1, 41.37], [5.82, 0.03, 41.16], [0.55, 6.22, 41.16], [1.94, 11.55, 40.03], [4.43, 5.36, 40.03], [4.73, 8.77, 40.01], [1.63, 2.58, 40.01], [1.39, 4.26, 39.26], [4.97, 10.46, 39.26], [0.11, 12.0, 39.1], [0.1, 5.81, 39.1], [5.86, 7.8, 38.87], [0.51, 1.6, 38.87], [3.59, 2.97, 38.64], [2.79, 9.16, 38.63], [3.14, 11.15, 38.41], [3.21, 5.0, 38.47], [1.91, 6.55, 38.31], [4.41, 0.33, 38.32], [4.7, 1.96, 37.49], [1.63, 8.19, 37.51], [1.19, 11.47, 37.37], [5.04, 5.49, 37.48], [3.48, 10.71, 36.34], [2.85, 4.59, 36.41], [3.13, 7.87, 36.18], [3.21, 1.7, 36.18], [4.53, 9.22, 35.93], [1.77, 3.05, 36.11], [4.69, 5.52, 35.65], [1.49, 11.67, 35.52], [0.26, 6.81, 35.24], [5.93, 0.28, 35.22], [5.61, 3.95, 35.28], [0.82, 10.05, 34.84], [1.81, 3.05, 34.29], [4.34, 9.24, 34.09], [4.6, 0.31, 33.7], [1.51, 6.83, 33.77], [0.59, 7.92, 32.48], [5.17, 1.9, 33.01], [0.09, 3.49, 33.45], [5.99, 9.68, 33.14], [5.5, 11.5, 32.44], [0.85, 5.33, 32.84]], "relaxed_positions_A": [[4.68, 10.9, 7.39], [1.63, 7.57, 7.46], [2.68, 6.66, 9.55], [3.5, 11.87, 9.6], [0.04, 9.18, 8.96], [1.45, 4.57, 10.54], [4.84, 1.67, 10.67], [4.49, 7.92, 10.9], [1.48, 10.67, 11.0], [0.0, 0.03, 12.33], [6.14, 6.19, 12.33], [3.06, 3.11, 12.33], [4.52, 10.75, 13.63], [1.77, 7.83, 13.77], [1.31, 1.64, 13.95], [4.71, 4.55, 14.09], [3.08, 6.19, 15.4], [3.08, 12.38, 15.4], [6.15, 9.29, 15.4], [1.45, 4.55, 16.71], [4.84, 1.64, 16.85], [4.39, 7.83, 17.03], [1.63, 10.75, 17.17], [6.15, 12.38, 18.48], [6.15, 6.19, 18.48], [3.08, 3.1, 18.48], [4.52, 10.75, 19.79], [1.77, 7.83, 19.92], [1.31, 1.64, 20.11], [4.71, 4.55, 20.24], [3.08, 6.19, 21.55], [3.08, 12.38, 21.55], [6.15, 9.29, 21.55], [1.45, 4.55, 22.86], [4.84, 1.64, 23.0], [4.39, 7.83, 23.18], [1.63, 10.75, 23.32], [6.15, 12.38, 24.63], [6.15, 6.19, 24.63], [3.08, 3.1, 24.63], [4.52, 10.75, 25.94], [1.77, 7.83, 26.08], [1.31, 1.64, 26.26], [4.71, 4.55, 26.4], [3.09, 6.23, 27.75], [3.05, 12.34, 27.74], [6.14, 9.26, 27.66], [1.33, 4.68, 29.0], [4.95, 1.59, 29.04], [4.4, 7.93, 29.39], [1.57, 10.63, 29.48], [0.0, 12.38, 30.75], [6.08, 6.23, 30.92], [3.07, 3.06, 30.53], [2.02, 1.04, 32.01], [3.97, 5.02, 32.23], [3.31, 3.84, 56.6], [3.06, 10.03, 56.6], [3.16, 11.86, 55.98], [3.21, 5.67, 55.98], [2.42, 7.28, 56.59], [3.95, 1.09, 56.59], [4.45, 2.64, 55.75], [1.92, 8.83, 55.74], [1.39, 12.23, 55.22], [4.98, 6.04, 55.21], [3.9, 11.45, 54.18], [2.47, 5.27, 54.18], [2.95, 8.7, 54.06], [3.44, 2.52, 54.06], [4.68, 9.81, 53.76], [1.7, 3.62, 53.76], [4.88, 6.11, 53.38], [1.49, 12.31, 53.38], [0.17, 7.44, 53.21], [0.04, 1.25, 53.22], [5.92, 4.58, 52.99], [0.46, 10.77, 52.99], [1.98, 3.68, 51.92], [4.4, 9.87, 51.91], [4.74, 0.95, 51.88], [1.63, 7.14, 51.88], [1.36, 8.77, 51.04], [5.02, 2.58, 51.04], [0.11, 4.16, 50.96], [0.11, 10.35, 50.95], [5.86, 12.34, 50.73], [0.51, 6.15, 50.73], [3.59, 7.52, 50.49], [2.79, 1.32, 50.48], [3.19, 3.31, 50.26], [3.19, 9.51, 50.26], [1.9, 11.05, 50.1], [4.47, 4.85, 50.1], [4.71, 6.54, 49.35], [1.67, 0.35, 49.35], [1.36, 3.76, 49.33], [5.02, 9.95, 49.33], [3.63, 2.9, 48.2], [2.75, 9.09, 48.2], [3.1, 12.4, 47.98], [3.28, 6.21, 47.99], [4.6, 1.34, 47.79], [1.78, 7.53, 47.79], [4.85, 10.06, 47.49], [1.52, 3.87, 47.49], [0.2, 11.38, 47.29], [0.02, 5.19, 47.3], [5.83, 8.51, 47.08], [0.56, 2.31, 47.08], [1.95, 7.64, 45.95], [4.43, 1.45, 45.95], [4.74, 4.86, 45.93], [1.63, 11.05, 45.93], [1.4, 0.36, 45.18], [4.98, 6.55, 45.18], [0.11, 8.09, 45.02], [0.11, 1.9, 45.02], [5.86, 3.89, 44.8], [0.51, 10.08, 44.8], [3.59, 11.45, 44.56], [2.79, 5.25, 44.55], [3.19, 7.24, 44.33], [3.19, 1.05, 44.33], [1.9, 2.59, 44.17], [4.47, 8.78, 44.17], [4.71, 10.47, 43.42], [1.67, 4.28, 43.42], [1.36, 7.69, 43.4], [5.02, 1.5, 43.4], [3.63, 6.83, 42.27], [2.75, 0.63, 42.27], [3.1, 3.95, 42.05], [3.28, 10.14, 42.06], [4.6, 5.27, 41.86], [1.78, 11.46, 41.86], [4.85, 1.6, 41.56], [1.52, 7.79, 41.56], [0.2, 2.93, 41.36], [0.02, 9.12, 41.36], [5.83, 0.05, 41.15], [0.56, 6.24, 41.15], [1.95, 11.57, 40.02], [4.43, 5.38, 40.02], [4.74, 8.79, 40.0], [1.63, 2.6, 40.0], [1.4, 4.28, 39.25], [4.98, 10.48, 39.25], [0.11, 12.02, 39.09], [0.11, 5.83, 39.09], [5.86, 7.82, 38.87], [0.51, 1.62, 38.86], [3.59, 2.99, 38.63], [2.79, 9.18, 38.62], [3.15, 11.17, 38.37], [3.22, 5.02, 38.44], [1.93, 6.57, 38.31], [4.4, 0.36, 38.33], [4.68, 1.97, 37.47], [1.67, 8.2, 37.49], [1.2, 11.49, 37.36], [5.07, 5.5, 37.46], [3.51, 10.72, 36.33], [2.87, 4.6, 36.39], [3.15, 7.89, 36.19], [3.2, 1.72, 36.19], [4.55, 9.23, 35.92], [1.78, 3.08, 36.09], [4.73, 5.53, 35.63], [1.46, 11.71, 35.51], [0.3, 6.77, 35.23], [5.92, 0.3, 35.24], [5.64, 3.96, 35.27], [0.78, 10.09, 34.83], [1.85, 3.09, 34.28], [4.33, 9.24, 34.09], [4.57, 0.32, 33.7], [1.51, 6.83, 33.74], [0.59, 7.94, 32.49], [5.17, 1.9, 33.02], [0.11, 3.48, 33.42], [5.96, 9.69, 33.11], [5.46, 11.52, 32.45], [0.83, 5.35, 32.83]], "largest_force_eV_per_A": 0.06}, "notes_on_the_results": {"warnings": ["ZnIn₂Te₄'s bare levels, and so the dipole, are those of its partly filled plane, and may be far from a real surface's. So may the line-up, where the crystals hardly bond.", "MgTe₂O₅'s bare levels, and so the dipole, are those of its partly filled plane, and may be far from a real surface's. So may the line-up, where the crystals hardly bond."]}, "run_times": ["structure search with the learned potential PET-MAD and D3 (184 atoms): 1,107 s on 16 vCPUs (AMD EPYC).", "r²SCAN+rVV10 potentials and edges of a bulk crystal in our DFT code, 2 runs (7 to 32 atoms): 8 to 10 s each on 16 vCPUs (AMD EPYC).", "HSE06 band edges of a bulk crystal in our DFT code (7 atoms): 14 s on 16 vCPUs (AMD EPYC).", "HSE06 band edges of a bulk crystal in our DFT code (32 atoms): 12 s on 60 vCPUs (AMD EPYC).", "r²SCAN+rVV10 relaxation of a slab in our DFT code, 3 runs (56 to 184 atoms): 67 to 2,083 s each on 16 vCPUs (AMD EPYC, Intel Xeon).", "r²SCAN+rVV10 single point of a slab in our DFT code, 3 runs (56 to 184 atoms): 46 to 440 s each on 16 vCPUs (AMD EPYC)."]}